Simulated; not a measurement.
{"title": "The binding of W–O pairs in CuAl₂", "host": {"structure": "the θ phase", "space_group": "I4/mcm (140)", "sites_in_the_supercell": 96, "its_shortest_side_Å": 12.0}, "method": "Plane-wave PAW DFT in VASP 6.6.1, at 0 K and with no zero-point energy, in one periodic supercell of the ideal crystal. The learned potential PET-MAD proposed starts, and r²SCAN relaxed them. PBEsol and RPBE are single points on those structures, scaled to each one's own volume, and might themselves prefer others. All three share r²SCAN's corrections for a denser k-mesh and for elastic images. Relaxations were at a fixed lattice, at 420 eV on a 2×2×2 shifted mesh. The pairs' began shaken, and any symmetry that they nearly ended with was then made exact. The guests' values are from final single points at 500 eV, on a 4×4×4 shifted mesh, with Gaussian smearing of 0.2 eV extrapolated to none. The denser mesh is 6×6×6 shifted, with r²SCAN's density held, so VASP warns of its stress and forces, which aren't used. The ratios of the host's axes are r²SCAN's in our DFT code, another code. The potential relaxed 36 placings of the pair, and r²SCAN 3 of those: the nearest few, and the potential's lowest. So a lower form, or a bound one further apart, can have been missed. Sites are compared without the correction for images, in the limit where the host is rich in Al, and another composition can favour another site. Alone, W was first relaxed without spin, and then given a starting moment in the final point. No lone moment over 0.15 μB lasted, and the pairs ran without spin. A run with spin began with a few cycles of PBEsol+U, which aren't meant to converge, so that its moments started full. No value has a U.", "definitions": "A binding energy is the total energy of the two lone guests' cells, less that of the pair's cell and the perfect one, so it's positive where they attract. It's corrected for each cell's elastic energy with its periodic images, by point dipoles in an anisotropic continuum, from r²SCAN's stresses and stiffness in all three methods. Each guest is on the site that r²SCAN found lowest for it alone, of those listed as tried, and may shift in a pair. Only the lowest place of each sort is given, and another, such as a second kind of void, can lie within 0.03 eV. The host lacks only the atoms that the guests replace. No further vacancy, antisite or third guest takes part, and nothing precipitates, though any of those may lie far lower. Spins are collinear, with no spin–orbit coupling. A relaxation volume is that by which the free crystal would swell, and a moment is that in the atom's own sphere. A guest's neighbours are the host's atoms up to 0.35 Å beyond its nearest. A lone guest's offset of under 0.1 Å from its site may only be left from a shaken start.", "lab_check": "Pairs in compounds haven't been checked against measurements.", "known_errors": "The cell's size is probably the largest error. Going from 108 to 256 atoms moved r²SCAN's binding energy of the closest pair by 0.004 eV (2%) for Al–Al in Cu and 0.005 (10%) for Cu–Cu in Al, but by 0.08 (48%) for Ti–O in Al, whose greatest fell by 0.06 (60%). So one of under about 0.1 eV may be the cell's, even where the methods agree. Relaxing at the coarser settings can leave 0.02 eV, which is 20% of a weak binding of 0.1 eV. In five cases, denser meshes moved r²SCAN's by up to 0.024 eV (at most 14% of a case's largest), and the other two methods', with the shared correction, by up to 0.04 (at most 42%). In two, a higher cutoff with harder datasets moved them by up to 0.008 eV (5%). Those tests moved a lone guest's relaxation volume by up to 1.3 Å³ (20%). A harder search with the same potential, from another seed, found no lower pair in 6 of 6 cases. All these tests were in Al or Cu, but for one of the self-consistent mesh in Mo. Halving the smearing moves a binding energy by 0.005 eV on average (5% of a weak one), and by up to 0.025. No second code has repeated these values.", "host's_volume_per_atom_Å³": {"r²SCAN": 14.35, "PBEsol": 14.46, "RPBE": 15.27}, "lone_guests_in_r²SCAN": {"W": {"site": "in place of Al", "other_sites_tried_eV_above_it": {"in place of Cu": 0.2}, "neighbours_Å": "1 Al at 2.56, 4 Cu at 2.71, 2 Al at 2.88, 4 Al at 2.90", "off_its_site_Å": 0.3, "Bader_charge": -0.9, "moment_μB": 0.0, "relaxation_volume_Å³": -2.4, "principal_elastic_dipoles_eV": [-2.2, -1.7, -1.2]}, "O": {"site": "between the sites", "other_sites_tried_eV_above_it": {"off-centre in a vacancy of Al": 1.06, "between the sites, 2.9 Å from a vacancy of Cu": 0.55}, "neighbours_Å": "4 Al at 1.92", "Bader_charge": -1.82, "relaxation_volume_Å³": 5.4, "principal_elastic_dipoles_eV": [0.9, 5.5, 5.5]}}, "pairs": [{"distance_Å": 2.22, "binding_energy_eV": {"r²SCAN": -0.823, "PBEsol": -0.675, "RPBE": -0.673}, "of_which_the_corrections_eV": {"for_images": -0.012, "to_the_densest_mesh": 0.055}, "r²SCAN": {"shared_neighbours": 0, "change_in_relaxation_volume_Å³": 2.8, "host's_largest_move_Å": 0.22, "W": {"neighbours_Å": "2 Cu at 2.59, 2 Cu at 2.65, 1 Al at 2.67, 1 Al at 2.75, 2 Al at 2.85", "off_its_site_Å": 0.32, "Bader_charge": -0.65}, "O": {"neighbours_Å": "2 Al at 1.86, 1 Al at 1.89", "Bader_charge": -1.72}}}, {"distance_Å": 3.59, "binding_energy_eV": {"r²SCAN": 0.212, "PBEsol": 0.164, "RPBE": 0.186}, "of_which_the_corrections_eV": {"for_images": -0.007, "to_the_densest_mesh": 0.041}, "r²SCAN": {"shared_neighbours": 1, "change_in_relaxation_volume_Å³": 0.7, "host's_largest_move_Å": 0.41, "W": {"neighbours_Å": "1 Al at 2.53, 2 Cu at 2.76, 1 Al at 2.76, 2 Cu at 2.82, 2 Al at 2.85, 2 Al at 2.86", "off_its_site_Å": 0.51, "Bader_charge": -1.07}, "O": {"neighbours_Å": "2 Al at 1.91, 2 Al at 1.92", "Bader_charge": -1.82}}}, {"distance_Å": 3.9, "binding_energy_eV": {"r²SCAN": -0.11, "PBEsol": -0.081, "RPBE": -0.093}, "of_which_the_corrections_eV": {"for_images": -0.008, "to_the_densest_mesh": 0.046}, "r²SCAN": {"shared_neighbours": 0, "change_in_relaxation_volume_Å³": -0.4, "host's_largest_move_Å": 0.25, "W": {"neighbours_Å": "1 Al at 2.55, 2 Cu at 2.70, 2 Cu at 2.71, 1 Al at 2.83, 2 Al at 2.86", "off_its_site_Å": 0.31, "Bader_charge": -1.03}, "O": {"neighbours_Å": "1 Al at 1.88, 1 Al at 1.89, 2 Al at 1.93", "Bader_charge": -1.84}}}], "greatest_binding_energy_of_these_eV": {"r²SCAN": 0.212, "PBEsol": 0.164, "RPBE": 0.186}, "the_methods'_agreement": {"the_closest_form": "repels in r²SCAN, PBEsol and RPBE", "each_method's_lowest_form": "attracts in r²SCAN, PBEsol and RPBE", "methods_that_prefer_another_form_than_r²SCAN's_by_over_0.02_eV": "none"}, "pairing_constant": {"about": "The number of pairs over the product of the lone guests' numbers, all three counted per host atom, in a dilute solution at equilibrium. It's summed over the listed forms that bind, each by its number of orientations, and has no vibrational or magnetic entropy, so it's good only to an order of magnitude at best. It's less sure where a lone guest rattles on its site, as F does in Cu, whose 24 orientations could as well count as one. The guests may not move fast enough to reach it.", "log10_at_100_°C": {"r²SCAN": 3.6, "PBEsol": 3.0, "RPBE": 3.3}, "log10_at_400_°C": {"r²SCAN": 2.4, "PBEsol": 2.0, "RPBE": 2.2}}, "atoms_near_r²SCAN's_lowest_pair_Å": "W 0.00 0.00 0.00; O 2.39 2.39 1.21; Al 1.22 1.22 2.16; Al 3.48 3.48 2.34; Al 3.48 1.31 0.06; Al 1.31 3.48 0.06; Al -1.79 -1.79 0.01; Cu -0.59 2.43 -1.17; Cu 2.43 -0.59 -1.17; Cu -0.69 2.45 1.20; Cu 2.45 -0.69 1.20; Al 0.39 -1.51 -2.39; Al -1.51 0.39 -2.39; Al -1.54 0.38 2.37; Al 0.38 -1.54 2.37; Al 1.37 1.37 -2.26; Al -2.64 1.44 -0.01; Al 1.44 -2.64 -0.01; Cu 5.48 2.42 1.21; Cu 2.42 5.48 1.21; Al 4.53 0.29 2.44; Al 0.29 4.53 2.44; Al 4.53 4.53 -0.03", "doubts": ["Some of these results are doubtful; see the notes after them."], "notes_on_the_results": {"doubts": ["Some of the density's maxima lie between the atoms, and their electrons count in no Bader charge.", "r²SCAN's binding energy is still -0.11 eV in the farthest form, so further shells, and the guests' periodic images, may matter too."]}, "run_times": ["a reference's energy against its size, by r²SCAN in VASP, 3 runs (4 to 6 atoms): 88 to 1,612 s each on 32 vCPUs (AMD EPYC).", "a reference's energy against its size, by PBEsol in VASP (6 atoms): 805 s on 32 vCPUs (AMD EPYC).", "a reference's energy against its size, by RPBE in VASP (6 atoms): 822 s on 32 vCPUs (AMD EPYC).", "a relaxation by r²SCAN at the quick settings, in VASP, 15 runs (96 to 97 atoms): 474 to 8,169 s each on 32 vCPUs (AMD EPYC, Intel Xeon).", "the strained host, for its stiffness, by r²SCAN in VASP, 6 runs (6 atoms): 891 to 1,284 s each on 32 vCPUs (AMD EPYC).", "tests of the perfect cell for a distortion and a moment, by r²SCAN in VASP (96 atoms): 3,405 s on 32 vCPUs (Intel Xeon).", "a single point by r²SCAN at the final settings, and on a denser mesh with its density held, in VASP, 10 runs (96 to 97 atoms): 1,790 to 13,856 s each on 32 vCPUs (AMD EPYC, Intel Xeon).", "a search with the learned potential PET-MAD, 10 runs: 24 to 138 s each on 8 vCPUs (AMD EPYC, Intel Xeon).", "a single point by PBEsol at the final settings, in VASP, 6 runs (96 to 97 atoms): 481 to 2,103 s each on 32 vCPUs (AMD EPYC, Intel Xeon).", "a single point by RPBE at the final settings, in VASP, 6 runs (96 to 97 atoms): 646 to 1,599 s each on 32 vCPUs (AMD EPYC, Intel Xeon)."]}